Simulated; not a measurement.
{"formula": "KGaH2", "space_group": "Pnma", "property": "band gap", "method": {"name": "HSE06, without phonons or spin–orbit coupling, but for the values that name the coupling", "program": "dft", "known_error": "In our tests on 150 semiconductors to which it gave 1 to 4 eV, HSE06 missed the measured gap by 0.3 eV on average, and was up to about 1 eV too narrow in ionic ones."}, "notes": ["HSE06's band edges were sought on its k-mesh, at points where the ground state's bands lie at or near their edges, and where its own levels pointed to a narrower gap. So a place that symmetry doesn't fix is usually taken from those bands, and is only rough.", "Coordinates of k are in the reciprocal axes of the conventional cell."], "structure": {"cell": {"a": 7.185, "b": 4.427, "c": 8.944}, "sites": [["K", "4c", 0.1245, 0.25, 0.1721], ["Ga", "4c", 0.065, 0.25, 0.538], ["H", "4c", 0.1007, 0.25, 0.7191], ["H", "4c", 0.2865, 0.25, 0.4852]], "relaxed_in": "r²SCAN", "starting_structure": "a guess, made by putting other elements into another crystal's structure, and relaxing or resizing it with learned potentials"}, "values": {"band_gap_eV": 2.3, "gap_type": "indirect", "valence_top_at": "Γ", "conduction_bottom_at": "near k = (0.47, 0, 0)", "least_direct_gap_eV": 2.36, "least_direct_gap_at": "near k = (0.45, 0, 0.01)", "band_gap_with_spin_orbit_eV": 2.3}, "ground_state": {"method": "r²SCAN", "program": "dft", "energy_above_hull_meV_per_atom": 0, "band_gap_eV": 1.97, "magnetic_order": "none"}, "notes_on_the_results": {"notes": ["Spin–orbit coupling doesn't change the gap in r²SCAN on this structure, and so is taken not to change HSE06's."]}, "run_times": {"this_property": ["HSE06 single point with band energies (16 atoms, 32 k-points, bands at 3 k-points): 12 s on 16 vCPUs (AMD EPYC).", "r²SCAN+SOC single point with band energies (16 atoms, 36 k-points, with a search for the band edges over many further k-points): 7 s on 16 vCPUs (Intel Xeon).", "Together these used 5.1 vCPU-minutes.", "Of these, the runs added for a study of the band edges with spin–orbit coupling (methods run: r²SCAN+SOC) used 1.9 vCPU-minutes.", "A calculation may also rest on runs that weren't added for it."]}}